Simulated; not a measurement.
{"material": "amorphous Si₉₀Y₁₀ oxynitride with 17% N", "family": "silicate, aluminate and oxynitride glasses", "design": {"Al": 0, "Mg": 0, "Sr": 0, "La": 0, "Y": 10, "Sc": 0, "Ta": 0, "Ti": 0, "nitrogen": 17}, "nominal_atomic_percent": {"Si": 32.17, "Y": 3.58, "O": 53.33, "N": 10.92}, "method": "One small cell of this glass, which a learned potential quenched from the melt. r²SCAN in the DFT code relaxed the atoms without spin, in a cell whose volume the potential had set, and HSE06 was run on the result. A gap lies between a cell's highest filled and lowest empty levels at Γ, so tail and defect states count. The formation energy is from the elements' crystals and O₂ and N₂ molecules, with no correction. The quench is many orders of magnitude faster than any real melt's, and the glass has no hydrogen or pores, so a deposited film may be denser or lighter. This composition may crystallise, unmix or lose nitrogen when it is really melted.", "check_against_measurements": "None of these values has been checked against measurements.", "atoms_in_the_cell": {"N": 9, "O": 43, "Si": 26, "Y": 3}, "shows_crystalline_order": false, "formation_energy_ev_per_atom": -2.614, "r2scan_gap_ev": 3.099, "hse06_gap_ev": 3.988, "relaxation": {"converged": true, "steps": 7, "energy_change_ev": -0.111, "largest_force_left_ev_per_angstrom": 0.028}, "structure_from_the_learned_potential": {"cubic_cell_side_angstrom": 10.406, "positions_angstrom": {"N": [[10.303, 5.879, 5.832], [6.186, 9.389, 7.009], [5.826, 2.636, 3.018], [5.394, 1.364, 5.657], [8.729, 8.072, 0.585], [7.444, 5.982, 1.976], [0.809, 2.578, 0.089], [6.805, 0.43, 8.968], [8.984, 4.28, 3.806]], "O": [[9.344, 3.012, 6.073], [9.519, 4.206, 8.983], [5.202, 10.301, 2.344], [5.886, 7.378, 0.17], [7.582, 0.644, 2.164], [10.348, 1.68, 8.107], [0.903, 2.274, 2.699], [6.268, 5.538, 4.523], [2.796, 0.345, 6.083], [0.277, 0.373, 5.868], [5.122, 6.746, 8.101], [5.584, 7.598, 2.946], [7.079, 9.736, 4.566], [7.491, 4.968, 7.121], [3.591, 3.742, 4.065], [3.18, 7.064, 9.927], [1.231, 5.358, 10.11], [8.624, 1.42, 4.201], [2.652, 5.662, 5.563], [8.345, 0.711, 6.787], [3.312, 2.949, 1.605], [4.262, 1.035, 8.038], [9.906, 6.727, 2.688], [1.832, 6.484, 7.749], [4.872, 5.08, 2.268], [8.688, 8.888, 8.325], [7.734, 5.915, 9.584], [5.981, 1.813, 0.536], [2.238, 0.501, 1.357], [0.763, 8.752, 1.667], [3.264, 8.648, 2.397], [1.618, 9.994, 3.835], [8.68, 1.86, 10.345], [4.537, 9.131, 9.24], [3.249, 3.008, 6.461], [0.551, 7.844, 9.451], [9.145, 9.236, 3.161], [10.221, 10.263, 9.999], [7.032, 3.304, 9.037], [9.617, 4.494, 1.232], [4.646, 9.201, 4.7], [1.519, 8.271, 5.847], [1.12, 3.595, 5.006]], "Si": [[3.903, 1.496, 6.483], [7.659, 10.02, 7.739], [2.64, 4.04, 5.309], [0.133, 4.207, 10.262], [1.711, 6.715, 9.316], [7.415, 6.871, 0.466], [7.956, 4.61, 8.632], [5.771, 10.14, 5.469], [1.903, 2.107, 1.466], [6.028, 1.271, 2.067], [5.286, 10.238, 8.371], [7.1, 1.873, 9.793], [4.694, 8.929, 3.076], [9.703, 8.198, 2.04], [4.681, 7.506, 9.448], [1.577, 9.877, 5.447], [8.976, 5.411, 2.534], [9.65, 8.755, 9.671], [9.768, 1.493, 6.592], [10.073, 4.354, 5.216], [1.962, 9.612, 2.315], [8.148, 0.004, 3.595], [6.012, 6.026, 2.966], [1.371, 6.592, 6.188], [10.178, 1.44, 9.679], [4.414, 3.557, 2.694]], "Y": [[9.298, 2.438, 2.322], [7.049, 3.153, 4.981], [6.381, 6.702, 6.477]]}}, "structure_relaxed_by_dft": {"cubic_cell_side_angstrom": 10.406, "positions_angstrom": {"N": [[10.321, 5.883, 5.85], [6.191, 9.368, 7.004], [5.81, 2.629, 2.979], [5.412, 1.347, 5.626], [8.739, 8.058, 0.599], [7.442, 5.985, 1.996], [0.765, 2.589, 0.142], [6.805, 0.451, 8.922], [9.008, 4.273, 3.819]], "O": [[9.347, 3.015, 6.098], [9.501, 4.212, 9.011], [5.184, 10.291, 2.366], [5.887, 7.396, 0.202], [7.571, 0.624, 2.154], [10.312, 1.663, 8.12], [0.965, 2.251, 2.737], [6.246, 5.465, 4.507], [2.833, 0.347, 6.019], [0.304, 0.395, 5.872], [5.13, 6.774, 8.128], [5.57, 7.567, 2.983], [7.078, 9.713, 4.545], [7.482, 4.996, 7.151], [3.574, 3.741, 4.024], [3.179, 7.086, 9.952], [1.219, 5.387, 10.102], [8.606, 1.429, 4.188], [2.661, 5.667, 5.559], [8.351, 0.689, 6.751], [3.317, 2.931, 1.562], [4.258, 1.02, 8.002], [9.896, 6.743, 2.748], [1.867, 6.52, 7.745], [4.862, 5.076, 2.229], [8.693, 8.898, 8.336], [7.709, 5.902, 9.615], [5.962, 1.778, 0.517], [2.245, 0.49, 1.34], [0.771, 8.726, 1.657], [3.261, 8.629, 2.399], [1.612, 10.017, 3.808], [8.656, 1.877, 10.36], [4.553, 9.143, 9.259], [3.301, 3.027, 6.438], [0.557, 7.872, 9.43], [9.171, 9.268, 3.155], [10.183, 10.283, 10.03], [7.015, 3.301, 9.028], [9.633, 4.531, 1.259], [4.639, 9.181, 4.71], [1.524, 8.285, 5.823], [1.13, 3.588, 5.049]], "Si": [[3.917, 1.506, 6.449], [7.665, 10.017, 7.723], [2.652, 4.05, 5.296], [0.12, 4.236, 10.279], [1.721, 6.736, 9.307], [7.41, 6.867, 0.483], [7.937, 4.609, 8.657], [5.775, 10.121, 5.457], [1.915, 2.093, 1.467], [6.028, 1.244, 2.05], [5.289, 10.237, 8.363], [7.09, 1.871, 9.784], [4.686, 8.912, 3.09], [9.709, 8.193, 2.059], [4.682, 7.525, 9.476], [1.592, 9.886, 5.422], [8.978, 5.422, 2.567], [9.654, 8.766, 9.685], [9.768, 1.49, 6.589], [10.091, 4.361, 5.242], [1.972, 9.601, 2.299], [8.137, 0.009, 3.581], [5.992, 5.993, 2.962], [1.38, 6.608, 6.181], [10.148, 1.462, 9.697], [4.398, 3.561, 2.656]], "Y": [[9.374, 2.459, 2.349], [7.003, 3.107, 4.938], [6.342, 6.684, 6.472]]}}, "run_times": ["a learned potential's quench at 7 K/ps in LAMMPS, 4 melts to a run, 4 runs (400 atoms): 3,364 to 4,184 s each on 4 vCPUs (AMD EPYC).", "a learned potential's quench of 6 small cells in LAMMPS (81 atoms): 260 s on 4 vCPUs (AMD EPYC).", "r²SCAN relaxation, 6 runs (79 to 81 atoms): 20 to 115 s each on 16 vCPUs (AMD EPYC, Intel Xeon).", "r²SCAN single point, 6 runs (79 to 81 atoms): 6 to 20 s each on 16 vCPUs (AMD EPYC, Intel Xeon).", "HSE06 single point, 6 runs (79 to 81 atoms): 10 to 13 s each on 16 vCPUs (AMD EPYC)."]}